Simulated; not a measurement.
{"series": "3 layers of H-MoTe₂, stacked as AbA BcB CaC", "what_changes": "the vertical field", "about": "These values are gathered from the members' own records, and the series may have further members that aren't given here. A pair of members is compared in the methods that have both. The methods disagree on it if two put it in opposite orders, each by more than any stated margin, and it's otherwise too close to tell if one is within that margin. Signs are counted likewise. A percentage is null where the mean size is within the margin. Agreement between methods doesn't show that they're right.", "quantities": [{"quantity": "the gap in the stack, in eV", "methods_and_checks": ["Plane-wave PAW DFT in VASP, for free-standing layers with static nuclei, each in its method's own structure. Any values in HSE06 or the RPA are instead single points on the r²SCAN+rVV10 structures. Each layer's type of structure is assumed, and it may never have been made in that form. A stacking's letters are its planes' sites from the bottom, with capitals for the anions and a space between layers. A step is the electrostatic potential in the vacuum above less that below. The response to a field wasn't checked against measurements. The atoms are held."], "members": [{"member": "−2 V/nm", "r²SCAN+rVV10": 0.95, "rev-vdW-DF2": 0.88, "LDA": 0.848, "HSE06": 1.256}, {"member": "−1 V/nm", "r²SCAN+rVV10": 1.087, "rev-vdW-DF2": 0.902, "LDA": 0.858}, {"member": "−0.4 V/nm", "r²SCAN+rVV10": 1.089, "rev-vdW-DF2": 0.898, "LDA": 0.85}, {"member": "0 V/nm", "r²SCAN+rVV10": 1.074, "rev-vdW-DF2": 0.888, "LDA": 0.839, "HSE06": 1.402}, {"member": "+0.4 V/nm", "r²SCAN+rVV10": 1.013, "rev-vdW-DF2": 0.872, "LDA": 0.825}, {"member": "+1 V/nm", "r²SCAN+rVV10": 0.911, "rev-vdW-DF2": 0.819, "LDA": 0.798}, {"member": "+2 V/nm", "r²SCAN+rVV10": 0.739, "rev-vdW-DF2": 0.714, "LDA": 0.728, "HSE06": 1.052}], "agreement": {"margin": 0.003, "all methods": {"on_each_member's_sign": {"agree": 7, "disagree": 0}, "on_each_pair's_order": {"agree": 17, "disagree": 2, "too_close_to_tell": 2}}, "rev-vdW-DF2 against r²SCAN+rVV10": {"on_each_member's_sign": {"agree": 7, "disagree": 0}, "on_each_pair's_order": {"agree": 19, "disagree": 1, "too_close_to_tell": 1}, "mean_difference": -0.127, "mean_absolute_difference_as_percent_of_the_mean_size": 13.0, "mean_absolute_difference_in_changes_between_members_as_percent_of_their_mean_size": 53.9}, "LDA against r²SCAN+rVV10": {"on_each_member's_sign": {"agree": 7, "disagree": 0}, "on_each_pair's_order": {"agree": 17, "disagree": 2, "too_close_to_tell": 2}, "mean_difference": -0.16, "mean_absolute_difference_as_percent_of_the_mean_size": 16.3, "mean_absolute_difference_in_changes_between_members_as_percent_of_their_mean_size": 69.9}, "HSE06 against r²SCAN+rVV10": {"on_each_member's_sign": {"agree": 3, "disagree": 0}, "on_each_pair's_order": {"agree": 3, "disagree": 0}, "mean_difference": 0.316, "mean_absolute_difference_as_percent_of_the_mean_size": 34.3, "mean_absolute_difference_in_changes_between_members_as_percent_of_their_mean_size": 6.6}}}]}